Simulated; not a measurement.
{"formula": "Ba3As2O", "space_group": "Pbam", "property": "band gap", "method": {"name": "HSE06, without phonons or spin–orbit coupling, but for the values that name the coupling", "program": "dft", "known_error": "In our tests on 150 semiconductors to which it gave 1 to 4 eV, HSE06 missed the measured gap by 0.3 eV on average, and was up to about 1 eV too narrow in ionic ones."}, "notes": ["HSE06's band edges were sought on its k-mesh, at points where the ground state's bands lie at or near their edges, and where its own levels pointed to a narrower gap. So a place that symmetry doesn't fix is usually taken from those bands, and is only rough.", "Coordinates of k are in the reciprocal axes of the conventional cell."], "values": {"band_gap_eV": 1.08, "gap_type": "indirect", "valence_top_at": "Γ", "conduction_bottom_at": "near k = (0.25, 0.44, 0)", "least_direct_gap_eV": 1.13, "least_direct_gap_at": "Γ", "band_gap_with_spin_orbit_eV": 1.08}, "structure": {"cell": {"a": 11.675, "b": 11.767, "c": 5.001}, "sites": [["Ba", "4g", 0.0178, 0.1754, 0], ["Ba", "4g", 0.1798, 0.5063, 0], ["Ba", "4h", 0.2415, 0.7453, 0.5], ["As", "4h", 0.0131, 0.3953, 0.5], ["As", "4h", 0.1054, 0.9887, 0.5], ["O", "4g", 0.2359, 0.2099, 0]], "relaxed_in": "r²SCAN+rVV10", "starting_structure": "a guess, made by putting other elements into another crystal's structure, and relaxing or resizing it with learned potentials"}, "ground_state": {"method": "r²SCAN+rVV10", "program": "dft", "energy_above_hull_meV_per_atom": 0, "band_gap_eV": 0.69, "magnetic_order": "none"}, "notes_on_the_results": {"notes": ["At their nearest, the two edges' k-points lie 0.27 Å⁻¹ apart.", "Spin–orbit coupling doesn't change the gap in r²SCAN on this structure, and so is taken not to change HSE06's."]}, "run_times": {"this_property": ["HSE06 single point with band energies (24 atoms, 20 k-points, bands at 5 k-points): 35 s on 32 vCPUs (AMD EPYC).", "r²SCAN single point (24 atoms, 12 k-points): 26 s on 4 vCPUs (AMD EPYC).", "r²SCAN single point (24 atoms, 72 k-points): 21 s on 16 vCPUs (AMD EPYC).", "r²SCAN single point with band energies, 3 runs (24 atoms, 32 k-points): from 16 s (bands at 20 k-points) to 33 s (bands at 65 k-points) on 16 vCPUs (AMD EPYC), summing to 68 s.", "r²SCAN+SOC single point with band energies (24 atoms, 24 k-points, with a search for the band edges over many further k-points): 45 s on 16 vCPUs (AMD EPYC).", "Together these used 56 vCPU-minutes.", "Of these, the runs added for a study of the band edges with spin–orbit coupling (methods run: r²SCAN, r²SCAN+SOC) used 37 vCPU-minutes.", "A calculation may also rest on runs that weren't added for it."]}}